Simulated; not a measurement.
{"material": "P6/mmm LaGa₂(10-11) on R-3 Ba₂BiSbO₆(11-20)", "family": "metals on semiconductors and insulators", "design": {"substrate": "Ba2BiSbO6", "film": "LaGa2", "fit": 1}, "method": "One abrupt interface between two stoichiometric slabs in vacuum, at 0 K, with the film strained to the substrate. Indices are on the axes of each space group's standard setting. Each crystal was relaxed beforehand in r²SCAN+rVV10 in VASP. The learned potential PET-MAD ranked its faces and endings, and with D3 chose the arrangement, and but for magnetic metals and some other magnets set the film's thinning and inner displacements and each slab's far face, which DFT holds as they are. r²SCAN+rVV10 in our DFT code (PAW, 480 eV, dipole correction) relaxed up to 6 Å on each side of the interface, and the same atoms of each slab alone, for up to three pairs of endings. The values are those of the pair with the highest work of separation less the cost of its two cuts, which is the potential's less what the bare slabs gain in DFT. Band edges are those of the unstrained bulk crystals in HSE06, plus any spin–orbit shift from r²SCAN in VASP, lined up by the atoms' potentials in each slab's middle, and followed to the interface along any field there.", "check_against_measurements": {"summary": "The barriers were compared with published measurements on 249 pairs, whatever face was measured and with a pair's two barriers related by its measured gap, and were 0.45 eV off for electrons and 0.53 for holes (root mean square), with the largest misses on wide gaps. Their differences between two substrates under one metal beat predicting none, though for electrons only narrowly without the gaps of over 5 eV, but those between two metals on one substrate didn't: they were 0.44 eV off against 0.38, though 70% of those measured at 0.2 eV or more had the right sign. The works were compared with those of 62 pairs, mostly from liquid drops on ceramics or glass and then raised by 28% (the median by which the solid metals' calculated surface energies exceed their liquids' measured surface tensions), and were 0.76 J/m² too high on average, most of all on nitrides, SiC and diamond, and their differences were worse than predicting none (1.04 against 0.54 J/m²). The dipole is unchecked. Where two metals' barriers were calculated to differ by 0.65 eV or more, the measured difference was typically a third of that, so a ranking of metals is the calculation's, and may not hold in real contacts. The 25 electron barriers that were calculated at 0.6 eV or less, with 1.5 eV or more for holes, were 0.5 eV too low on average. About a fifth of the library was added after this comparison: most of its magnets, ordered alloys and semimetals, every crystal of over 24 atoms, and those with Pr, Nd or a noble gas. Eleven electron barriers with those metals, seven of them Cr's, were then 0.77 eV off, or 0.43 without Cr on BN, which was 2.2 eV too low. Three more were stopped unfinished.", "properties": {"electron barrier": {"bar": "missed, with an error in a change of substrate of 0.63 eV, against a bar of 0.40 and 1.31 for predicting no change", "least_change_taken_as_resolved": "0.65 eV"}, "hole barrier": {"bar": "missed, with an error in a change of substrate of 0.80 eV, against a bar of 0.40 and 1.71 for predicting no change", "least_change_taken_as_resolved": "0.8 eV"}}, "failed": {"a barrier's change between two metals on one substrate": "an error of 0.44 eV, against a bar of 0.40 and 0.38 for predicting no change", "work of separation": "an error in a change of 1.04 J/m², against a bar of 0.45 and 0.54 for predicting no change"}}, "warnings": ["Nothing tests how far the two crystals would react in time, or whether this interface could be grown. Other faces, endings or oxygen contents can give very different values."], "caution": "Some of these results are doubtful; see the notes after them.", "substrate": {"formula": "Ba2BiSbO6", "space_group": "R-3", "lattice_lengths_A": [6.066, 6.066, 14.669], "face": "(11-20)", "cells_in_the_ending": 1, "outer_planes_before_relaxing": "O₂, Ba₂BiSbO at 1.7 Å, O at 2.1 Å (the cut goes through a plane of O₃, and leaves it partly filled, with O₂)", "on_the_relaxed_bare_face": "each element's outermost atom lies at a depth of 0.0 Å for O, 0.8 Å for Bi, 1.1 Å for Ba and 1.3 Å for Sb", "hse06_gap_eV": 2.7, "r2scan_rvv10_gap_without_spin_orbit_coupling_eV": 2.34, "spin_orbit_coupling_included": true, "bare_ionisation_energy_eV": 5.76, "bare_electron_affinity_eV": 3.06}, "film": {"formula": "LaGa2", "space_group": "P6/mmm", "lattice_lengths_A": [4.283, 4.283, 4.457], "face": "(10-11)", "cells_in_the_ending": 1, "outer_planes_before_relaxing": "Ga, La at 0.5 Å, Ga at 1.0 Å, Ga at 2.9 Å", "on_the_relaxed_bare_face": "each element's outermost atom lies at a depth of 0.0 Å for Ga and 0.3 Å for La", "note": "The lattice lengths are the unstrained crystal's, and the bare levels the strained film's.", "bare_work_function_eV": 3.69}, "fit": "4 cells of LaGa₂(10-11) on 2 of Ba₂BiSbO₆(11-20), with [1-210] along [2-201], in 102.7 Å² and 180 atoms; the film is strained by +3.8% and −0.4% in the plane and −1.0% along its normal", "values": {"electron_barrier_eV": 1.29, "hole_barrier_eV": 1.41, "work_of_separation_J_per_m2": 1.93, "shortest_distance_across_A": 1.89, "interface_dipole_eV": -0.65}, "standard_errors": {}, "definitions": {"electron_barrier_eV": "The substrate's conduction edge less the Fermi level.", "hole_barrier_eV": "The Fermi level less the substrate's valence edge.", "work_of_separation_J_per_m2": "The energy to part the interface into two relaxed slabs, with the film still strained.", "shortest_distance_across_A": "The shortest distance between an atom of the substrate and one of the film.", "interface_dipole_eV": "How far joining raises the film's levels against the substrate's, from where a common vacuum level puts them."}, "search": ["the learned potential PET-MAD, with D3's dispersion, relaxed 32 placings of 2 pairs of endings, and has a work of separation of 1.99 J/m² for this one", "Ba₂BiSbO₆ ends, before relaxing and in one cell of its face, in O₂, Ba₂BiSbO at 1.7 Å, O at 2.1 Å (the cut goes through a plane of O₃, and leaves it partly filled, with O₂)", "LaGa₂ ends, before relaxing and in one cell of its face, in Ga, La at 0.5 Å, Ga at 1.0 Å, Ga at 2.9 Å"], "other_endings": ["in the same DFT with Ba₂BiSbO₆ ending in O₂, Ba₂BiSbO at 1.4 Å, O at 1.8 Å, O₃ at 2.9 Å (the cut goes through a plane of O₄, and leaves it partly filled, with O₂), which ranks 0.09 J/m² behind: electron barrier 1.10 eV, hole barrier 1.60 eV, dipole −0.37 eV and work of separation 1.77 J/m², with a bare ionisation energy of 5.67 eV for Ba₂BiSbO₆ and Ga–O nearest across (its joined cell's furthest atom, of O, moved 2.54 Å; less sure, for a rearranged joined cell and the start of a reaction or of mixing)"], "bonding": "shortest distance across 1.89 Å (Ga–O, the film's atom first); contacts within 1.17 times their covalent radii and 0.7 Å of both atoms' shortest: Ga–O 1.9 per nm² at 1.89–1.93 Å, La–O 5.8 per nm² at 2.16–2.50 Å, Ga–Bi 1.9 per nm² at 2.87–2.89 Å, Ga–Ba 1.0 per nm² at 3.72 Å", "structure": {"cell_A": [[-0.103, 8.542, 0.0], [-12.029, 0.0, 0.0], [0.0, 0.0, 44.8]], "symbols": "O O O Ba Ba Bi Sb O O O O O O Ba Ba Bi Sb O O O O O O Ba Ba Bi Sb O O O O O O Ba Ba Bi Sb O O O O O O Ba Ba Bi Sb O O O O O O Ba Ba Bi Sb O O O O O O Ba Ba Bi Sb O O O O O O Ba Ba Bi Sb O O O O O O Ba Ba Bi Sb O O O O O O Ba Ba Bi Sb O O O O O O Ba Ba Bi Sb O O O O O O Ba Ba Bi Sb O O O Ga La Ga Ga La Ga Ga La Ga Ga La Ga Ga La Ga Ga La Ga Ga La Ga Ga La Ga Ga La Ga Ga La Ga Ga La Ga Ga La Ga Ga La Ga Ga La Ga Ga La Ga Ga La Ga Ga La Ga Ga La Ga Ga La Ga Ga La Ga", "substrate_atoms": 120, "positions_from_the_learned_potential_A": [[-0.72, 4.3, 6.74], [-4.35, 0.01, 6.81], [-2.74, 2.02, 7.96], [-11.7, 2.19, 7.81], [-5.75, 6.42, 7.85], [-2.56, 4.27, 7.6], [-2.88, 0.03, 8.02], [-2.82, 6.58, 8.06], [-3.91, 0.08, 9.68], [-1.58, 4.21, 9.51], [-1.03, 0.06, 8.64], [-4.66, 4.19, 9.55], [-6.07, 6.31, 10.68], [-3.08, 6.3, 10.86], [-3.02, 2.32, 10.87], [-11.94, 0.0, 10.92], [-0.07, 4.31, 10.88], [-0.07, 2.33, 11.11], [-1.6, 4.46, 12.15], [-4.37, 8.32, 12.4], [-4.81, 4.49, 12.44], [-1.56, 8.35, 12.69], [-3.01, 1.98, 13.65], [-0.04, 2.13, 13.94], [-6.08, 6.41, 13.94], [-3.06, 4.27, 13.94], [-3.01, 0.0, 13.94], [-3.11, 6.56, 14.22], [-4.55, 0.19, 15.19], [-1.31, 4.05, 15.43], [-1.75, 0.22, 15.47], [-4.52, 4.08, 15.72], [-6.07, 6.25, 16.68], [-3.09, 6.4, 16.97], [-3.02, 2.14, 16.97], [-0.0, 0.0, 16.97], [-0.05, 4.27, 16.97], [-0.05, 2.29, 17.26], [-1.6, 4.46, 18.22], [-4.37, 8.32, 18.47], [-4.81, 4.49, 18.51], [-1.56, 8.35, 18.75], [-2.87, 1.95, 19.8], [-12.05, 2.1, 20.03], [-6.08, 6.57, 20.15], [-3.09, 4.27, 19.95], [-3.09, 8.51, 19.99], [-3.16, 6.5, 20.2], [-4.42, 0.14, 21.3], [-1.59, 4.38, 21.84], [-1.76, 8.5, 21.54], [-4.65, 3.77, 21.74], [-5.77, 6.14, 22.84], [-3.16, 6.55, 22.82], [-2.87, 2.06, 22.69], [-6.31, 0.27, 24.51], [-6.03, 4.24, 23.09], [-12.02, 2.23, 22.91], [-3.13, 4.33, 25.56], [-3.04, 8.13, 25.46], [-6.73, 4.3, 6.74], [-10.36, 0.01, 6.81], [-8.76, 2.02, 7.96], [-5.68, 2.19, 7.81], [-11.76, 6.42, 7.85], [-8.58, 4.27, 7.6], [-8.9, 0.03, 8.02], [-8.84, 6.58, 8.06], [-9.93, 0.08, 9.68], [-7.6, 4.21, 9.51], [-7.04, 0.06, 8.64], [-10.67, 4.19, 9.55], [-12.09, 6.31, 10.68], [-9.09, 6.3, 10.86], [-9.03, 2.32, 10.87], [-5.93, 0.0, 10.92], [-6.08, 4.31, 10.88], [-6.09, 2.33, 11.11], [-7.61, 4.46, 12.15], [-10.38, 8.32, 12.4], [-10.82, 4.49, 12.44], [-7.58, 8.35, 12.69], [-9.03, 1.98, 13.65], [-6.05, 2.13, 13.94], [-12.1, 6.41, 13.94], [-9.07, 4.27, 13.94], [-9.02, 0.0, 13.94], [-9.12, 6.56, 14.22], [-10.57, 0.19, 15.19], [-7.32, 4.05, 15.43], [-7.76, 0.22, 15.47], [-10.53, 4.08, 15.72], [-12.08, 6.25, 16.68], [-9.11, 6.4, 16.97], [-9.04, 2.14, 16.97], [-6.01, 0.0, 16.97], [-6.07, 4.27, 16.97], [-6.06, 2.29, 17.26], [-7.61, 4.46, 18.22], [-10.38, 8.32, 18.47], [-10.82, 4.49, 18.51], [-7.58, 8.35, 18.75], [-9.12, 1.96, 19.78], [-6.07, 1.98, 20.08], [-12.1, 6.41, 20.1], [-9.11, 4.28, 19.94], [-9.14, 8.52, 20.0], [-9.15, 6.53, 20.21], [-10.65, 0.09, 21.3], [-7.49, 4.06, 21.77], [-7.79, 0.15, 21.5], [-10.79, 4.17, 21.54], [-11.82, 6.31, 22.85], [-9.03, 6.43, 22.87], [-9.19, 2.12, 22.78], [-12.03, 8.5, 23.19], [-12.02, 4.28, 23.13], [-4.69, 1.71, 24.43], [-10.15, 4.26, 24.24], [-10.06, 8.52, 24.25], [-8.21, 4.21, 38.06], [-5.95, 6.36, 37.78], [-9.36, 6.34, 37.42], [-5.1, 4.22, 35.56], [-8.53, 4.21, 34.93], [-5.97, 6.35, 34.59], [-7.58, 6.35, 32.69], [-4.96, 4.21, 32.22], [-8.38, 4.21, 31.75], [-3.95, 6.32, 29.82], [-7.42, 6.34, 29.51], [-4.96, 4.2, 29.05], [-6.59, 4.22, 27.14], [-3.91, 6.32, 26.53], [-7.6, 6.34, 26.35], [-2.22, 6.35, 38.06], [-11.99, 8.49, 37.78], [-3.37, 8.47, 37.42], [-11.14, 6.36, 35.56], [-2.54, 6.35, 34.93], [-12.01, 8.49, 34.59], [-1.59, 8.48, 32.69], [-11.0, 6.35, 32.22], [-2.39, 6.34, 31.75], [-10.21, 8.48, 29.96], [-1.43, 8.46, 29.46], [-10.77, 6.32, 28.84], [-0.55, 6.3, 27.14], [-9.97, 8.46, 26.41], [-1.29, 8.41, 26.13], [-8.26, 8.48, 38.06], [-5.9, 2.09, 37.78], [-9.31, 2.07, 37.42], [-5.15, 8.49, 35.56], [-8.58, 8.48, 34.93], [-5.92, 2.08, 34.59], [-7.53, 2.08, 32.69], [-5.01, 8.48, 32.22], [-8.43, 8.48, 31.75], [-3.93, 2.09, 29.86], [-7.38, 2.08, 29.47], [-4.87, 8.48, 29.04], [-6.63, 8.47, 27.31], [-3.87, 2.12, 26.36], [-7.56, 2.06, 26.35], [-2.17, 2.07, 38.06], [-11.94, 4.22, 37.78], [-3.32, 4.2, 37.42], [-11.08, 2.09, 35.56], [-2.49, 2.08, 34.93], [-11.96, 4.22, 34.59], [-1.54, 4.21, 32.69], [-10.95, 2.07, 32.22], [-2.34, 2.07, 31.75], [-10.15, 4.19, 29.95], [-1.38, 4.21, 29.4], [-10.85, 2.06, 28.84], [-0.62, 2.09, 27.06], [-9.95, 4.21, 26.37], [-1.21, 4.26, 25.76]], "relaxed_positions_A": [[-0.72, 4.3, 6.74], [-4.35, 0.01, 6.81], [-2.74, 2.02, 7.96], [-11.7, 2.19, 7.81], [-5.75, 6.42, 7.85], [-2.56, 4.27, 7.6], [-2.88, 0.03, 8.02], [-2.82, 6.58, 8.06], [-3.91, 0.08, 9.68], [-1.58, 4.21, 9.51], [-1.03, 0.06, 8.64], [-4.66, 4.19, 9.55], [-6.07, 6.31, 10.68], [-3.08, 6.3, 10.86], [-3.02, 2.32, 10.87], [-11.94, 0.0, 10.92], [-0.07, 4.31, 10.88], [-0.07, 2.33, 11.11], [-1.6, 4.46, 12.15], [-4.37, 8.32, 12.4], [-4.81, 4.49, 12.44], [-1.56, 8.35, 12.69], [-3.01, 1.98, 13.65], [-0.04, 2.13, 13.94], [-6.08, 6.41, 13.94], [-3.06, 4.27, 13.94], [-3.01, 0.0, 13.94], [-3.11, 6.56, 14.22], [-4.55, 0.19, 15.19], [-1.31, 4.05, 15.43], [-1.75, 0.22, 15.47], [-4.52, 4.08, 15.72], [-6.07, 6.25, 16.68], [-3.09, 6.4, 16.97], [-3.02, 2.14, 16.97], [0.0, 0.0, 16.97], [-0.05, 4.27, 16.97], [-0.05, 2.29, 17.26], [-1.6, 4.46, 18.22], [-4.37, 8.32, 18.47], [-4.81, 4.49, 18.51], [-1.56, 8.35, 18.75], [-2.88, 1.95, 19.78], [-12.05, 2.1, 20.04], [-6.08, 6.57, 20.22], [-3.1, 4.26, 19.95], [-3.09, 8.51, 19.99], [-3.16, 6.5, 20.2], [-4.42, 0.14, 21.29], [-1.57, 4.34, 21.8], [-1.75, 8.52, 21.51], [-4.64, 3.74, 21.72], [-5.64, 6.11, 22.91], [-3.06, 6.52, 22.83], [-2.83, 2.06, 22.7], [-6.28, 0.31, 24.39], [-6.0, 4.22, 23.09], [-11.98, 2.22, 22.87], [-3.14, 4.34, 25.54], [-3.07, 8.22, 25.48], [-6.73, 4.3, 6.74], [-10.36, 0.01, 6.81], [-8.76, 2.02, 7.96], [-5.68, 2.19, 7.81], [-11.76, 6.42, 7.85], [-8.58, 4.27, 7.6], [-8.9, 0.03, 8.02], [-8.84, 6.58, 8.06], [-9.93, 0.08, 9.68], [-7.6, 4.21, 9.51], [-7.04, 0.06, 8.64], [-10.67, 4.19, 9.55], [-12.09, 6.31, 10.68], [-9.09, 6.3, 10.86], [-9.03, 2.32, 10.87], [-5.93, 0.0, 10.92], [-6.08, 4.31, 10.88], [-6.09, 2.33, 11.11], [-7.61, 4.46, 12.15], [-10.38, 8.32, 12.4], [-10.82, 4.49, 12.44], [-7.58, 8.35, 12.69], [-9.03, 1.98, 13.65], [-6.05, 2.13, 13.94], [-12.1, 6.41, 13.94], [-9.07, 4.27, 13.94], [-9.02, 0.0, 13.94], [-9.12, 6.56, 14.22], [-10.57, 0.19, 15.19], [-7.32, 4.05, 15.43], [-7.76, 0.22, 15.47], [-10.53, 4.08, 15.72], [-12.08, 6.25, 16.68], [-9.11, 6.4, 16.97], [-9.04, 2.14, 16.97], [-6.01, 0.0, 16.97], [-6.07, 4.27, 16.97], [-6.06, 2.29, 17.26], [-7.61, 4.46, 18.22], [-10.38, 8.32, 18.47], [-10.82, 4.49, 18.51], [-7.58, 8.35, 18.75], [-9.13, 1.95, 19.8], [-6.05, 1.96, 20.08], [-12.11, 6.4, 20.09], [-9.1, 4.29, 19.94], [-9.14, 8.51, 20.0], [-9.15, 6.52, 20.19], [-10.64, 0.06, 21.32], [-7.49, 4.17, 21.76], [-7.78, 0.13, 21.49], [-10.76, 4.21, 21.54], [-11.87, 6.31, 22.85], [-9.08, 6.42, 22.87], [-9.17, 2.13, 22.78], [-12.02, 8.51, 23.19], [-12.0, 4.27, 23.11], [-4.69, 1.77, 24.39], [-10.18, 4.26, 24.24], [-10.09, 8.54, 24.24], [-8.29, 4.23, 38.1], [-6.03, 6.37, 37.83], [-9.44, 6.35, 37.47], [-5.17, 4.24, 35.61], [-8.61, 4.23, 34.98], [-6.05, 6.37, 34.64], [-7.66, 6.36, 32.74], [-5.04, 4.23, 32.27], [-8.46, 4.22, 31.79], [-3.98, 6.35, 29.8], [-7.45, 6.37, 29.48], [-5.0, 4.21, 29.06], [-6.61, 4.24, 27.15], [-3.93, 6.33, 26.47], [-7.56, 6.33, 26.27], [-2.3, 6.36, 38.1], [-12.07, 8.51, 37.83], [-3.45, 8.49, 37.47], [-11.21, 6.37, 35.61], [-2.62, 6.36, 34.98], [-12.09, 8.5, 34.64], [-1.67, 8.5, 32.74], [-11.08, 6.36, 32.27], [-2.47, 6.36, 31.79], [-10.23, 8.5, 29.95], [-1.47, 8.49, 29.48], [-10.87, 6.35, 28.89], [-0.56, 6.3, 27.09], [-9.96, 8.47, 26.42], [-1.32, 8.43, 26.14], [-8.34, 8.5, 38.1], [-5.97, 2.1, 37.83], [-9.39, 2.08, 37.47], [-5.22, 8.51, 35.61], [-8.66, 8.5, 34.98], [-6.0, 2.1, 34.64], [-7.61, 2.09, 32.74], [-5.09, 8.5, 32.27], [-8.51, 8.49, 31.79], [-3.93, 2.1, 29.82], [-7.44, 2.1, 29.44], [-4.98, 8.5, 29.08], [-6.64, 8.47, 27.23], [-3.88, 2.1, 26.37], [-7.56, 2.05, 26.3], [-2.25, 2.09, 38.1], [-12.01, 4.24, 37.83], [-3.4, 4.22, 37.47], [-11.16, 2.1, 35.61], [-2.57, 2.09, 34.98], [-12.04, 4.23, 34.64], [-1.62, 4.23, 32.74], [-11.03, 2.09, 32.27], [-2.42, 2.09, 31.79], [-10.13, 4.21, 29.92], [-1.41, 4.23, 29.41], [-10.88, 2.08, 28.85], [-0.64, 2.11, 27.06], [-9.92, 4.21, 26.38], [-1.22, 4.25, 25.75]], "largest_force_eV_per_A": 0.015}, "notes_on_the_results": {"known_limit": "Against measurements of liquid metals on crystals with a gap, this method's works of separation did worse than predicting no change. They are those of ideal, clean faces, and can be many times the measured ones, above all on diamond, SiC and nitrides. Ba₂BiSbO₆'s gap here, which adds spin–orbit shifts from r²SCAN in VASP to HSE06's edges at a set of k-points, is probably wider than HSE06's own. ", "warnings": ["Ba₂BiSbO₆'s bare levels, and so the dipole, are those of its partly filled plane, and may be far from a real surface's. So may the line-up, where the crystals hardly bond.", "The joined cell has rearranged, moving an atom of O in Ba₂BiSbO₆ by 2.6 Å, and another search could end elsewhere.", "The crystals have begun to react or mix, and the values include that. These atoms have lost at least half of their shortest bonds to their own crystal, and are bonded to the other: 1 Bi of Ba₂BiSbO₆ (from O to Ga), 1 O of Ba₂BiSbO₆ (from Sb to Ga), 1 O of Ba₂BiSbO₆ (from Bi to Ga) and 1 O of Ba₂BiSbO₆ (from Sb to La)."]}, "run_times": ["structure search with the learned potential PET-MAD and D3 (180 atoms): 780 s on 16 vCPUs (AMD EPYC).", "r²SCAN+rVV10 potentials and edges of a bulk crystal in our DFT code (10 atoms): 5 s on 16 vCPUs (AMD EPYC).", "HSE06 band edges of a bulk crystal in our DFT code (10 atoms): 11 s on 16 vCPUs (Intel Xeon).", "r²SCAN+rVV10 relaxation of a slab in our DFT code, 5 runs (60 to 180 atoms): 77 to 962 s each on 16 vCPUs (AMD EPYC).", "r²SCAN+rVV10 single point of a slab in our DFT code, 2 runs (180 atoms): 294 to 298 s each on 60 vCPUs (AMD EPYC, Intel Xeon).", "r²SCAN+rVV10 single point of a slab in our DFT code, 3 runs (60 to 120 atoms): 141 to 381 s each on 16 vCPUs (AMD EPYC, Intel Xeon)."]}